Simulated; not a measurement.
{"formula": "Cs6PaO6", "space_group": "R-3", "property": "plasma frequency and Fermi velocity", "method": {"name": "r²SCAN+rVV10", "program": "The DFT code and BoltzTraP2 26.3.1", "known_error": "In our tests on 28 metals, its plasma frequencies missed the measured ones by 13% in the median and were mostly too high, most of all in the magnets Fe and FeSn, at 1.7 and 2.6 times the measured."}, "notes": ["BoltzTraP2 interpolated the bands from 371 irreducible k-points. The sums over the Fermi surface are at 300 K, without spin–orbit coupling. The plasma frequency is Drude's, unscreened. All electrons are taken to have one mean free path λ, which isn't calculated. Correlations that make electrons heavier are left out.", "In reality an actinide's 5f bands are much changed by spin–orbit coupling and by correlation, which are left out, so these figures are only a rough guide wherever those bands reach the Fermi level.", "These are the figures of the magnetic order that is given, and can change much with that order.", "The remaining notes are on the crystal's structure and ground state.", "Few compounds of Pa have been made, so a missing competing phase is likelier than usual.", "Without a U, r²SCAN+rVV10 can turn an insulating oxide or halide with moments into a metal.", "r²SCAN+rVV10 can give a metal moments that are too large, or that the real one lacks, and can choose the wrong order."], "caution": "The crystal's structure or ground state is in some doubt; see the notes after the results.", "structure": {"cell": {"a": 10.711, "c": 9.649}, "sites": [["Cs", "18f", 0.0444, 0.2448, 0.6653], ["Pa", "3a", 0, 0, 0], ["O", "18f", 0.0305, 0.18, 0.1281]], "relaxed_in": "r²SCAN+rVV10", "starting_structure": "a guess, made by putting other elements into another crystal's structure, and relaxing or resizing it with learned potentials"}, "values": {"plasma_frequency_eV": 0.84, "rms_fermi_velocity_1e5_m_per_s": 1.12, "resistivity_times_mean_free_path_1e-16_ohm_m2": 83.3, "lowest_plasma_frequency_eV": 0.77, "highest_plasma_frequency_eV": 0.96, "resistivity_times_mean_free_path_along_best_axis_1e-16_ohm_m2": 67.2, "resistivity_times_mean_free_path_along_worst_axis_1e-16_ohm_m2": 94.6, "spin_polarisation_of_current_percent": -100}, "ground_state": {"method": "r²SCAN+rVV10", "program": "dft", "energy_above_hull_meV_per_atom": 0, "magnetic_order": "ferromagnetic", "kind_of_order_is_decided_in_this_method": false}, "notes_on_the_results": {"notes": ["The plasma frequency is 0.77 eV in the ab plane and 0.96 along c, with a root mean square of 0.84.", "The resistivity times λ is 94.6 × 10⁻¹⁶ Ω m² in the ab plane and 67.2 along c, with a harmonic mean of 83.3.", "The mean plasma frequency is 0.00 eV for the majority spin and 0.84 eV for the minority spin, which add in squares. In these sums the two spins have 0.00 and 0.53 states per eV and atom. With one relaxation time, the current's spin polarisation is 100%, in favour of the minority spin.", "The remaining notes are on the crystal's structure and ground state.", "The magnetic order is undecided, since a rougher run with opposed spins, which are slight within the atomic spheres, ended near or below parallel spins and wasn't followed up.", "The ground state's Fermi level lies about 0.2 eV below a gap of about 2.6 eV, with 1 hole between them for every 13 atoms."]}, "run_times": {"this_property": ["r²SCAN+rVV10 single point with band energies, 5 runs (13 atoms, 7×7×7 k-mesh, spin-polarised): from 35 s (bands at 50 k-points) to 82 s (bands at 320 k-points) on 16 vCPUs (Intel Xeon), summing to 5.3 min.", "BoltzTraP2, band interpolation and Boltzmann transport, 3 runs (13 atoms, 8 bands): from 3 s (50 irreducible k-points) to 3 s (371 irreducible k-points) on 4 vCPUs (AMD EPYC), summing to 9 s.", "Together these used 86 vCPU-minutes."]}}